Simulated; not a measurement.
{"series": "Adsorption of the methylchlorosilanes on bare monoclinic HfO₂(-111), beyond DFT", "what_changes": "the number of Cl", "about": "These values are gathered from the members' own records, and the series may have further members that aren't given here. A pair of members is compared in the methods that have both. The methods disagree on it if two put it in opposite orders, each by more than any stated margin, and it's otherwise too close to tell if one is within that margin. Signs are counted likewise. A percentage is null where the mean size is within the margin. Agreement between methods doesn't show that they're right.", "quantities": [{"quantity": "adsorption energy, in eV", "methods_and_checks": ["Plane-wave PAW DFT, with one adsorbate in a periodic slab's cell. A learned potential proposed the poses, r²SCAN+rVV10 relaxed the best, and the other functionals took its lowest structure, which they relaxed again on metals and left as it was elsewhere, so another form may be lower in them. Each value is for the lowest structure found in which the adsorbate stays whole, counted from the clean slab and the free adsorbate, and is negative for binding. A member that reacted in every start, or in effect in its lowest structure, is missing. Reactions weren't searched for and no barrier was calculated, so a member with no remark on a lower product may be only metastable too. Members can also differ in their cell, as each one's coverage shows, and unlike surfaces in their slab's thickness and in how fully they're ended. The methods beyond DFT are single points on r²SCAN+rVV10's structures. The RPA takes the whole slab and PBEsol's orbitals, and rSE adds renormalised single excitations. A CCSD(T)-corrected value is RPA+rSE's on the slab, or failing that r²SCAN+rVV10's, plus CCSD(T)'s difference from it on a capped cluster."], "members": [{"member": "SiMe3Cl", "note": "0.8 per nm²; Cl bonded to the surface's Hf at 2.95 Å; the search also met a lower product of a reaction, at -2.52 eV in r²SCAN+rVV10; in r²SCAN+rVV10 its class is unchecked against measurements; in RPA+rSE its class is unchecked against measurements", "RPA+rSE": -0.87, "RPA": -0.65, "r²SCAN+rVV10": -0.87, "rev-vdW-DF2": -0.68, "RPBE-D3": -0.63, "HSE06-D3": -1.0, "ωB97M-V": -0.92}, {"member": "SiCl4", "note": "0.8 per nm²; Cl bonded to the surface's Hf at 2.66 Å; the search also met a lower product of a reaction, at -2.96 eV in r²SCAN+rVV10; in r²SCAN+rVV10 its class is unchecked against measurements; in RPA+rSE its class is unchecked against measurements", "RPA+rSE": -1.74, "RPA": -1.52, "r²SCAN+rVV10": -1.8, "rev-vdW-DF2": -1.46, "RPBE-D3": -1.17, "HSE06-D3": -2.06, "ωB97M-V": -1.92}], "agreement": {"margin": 0.05, "all methods": {"on_each_member's_sign": {"agree": 2, "disagree": 0}, "on_each_pair's_order": {"agree": 1, "disagree": 0}}, "RPA against RPA+rSE": {"on_each_member's_sign": {"agree": 2, "disagree": 0}, "on_each_pair's_order": {"agree": 1, "disagree": 0}, "mean_difference": 0.22, "mean_absolute_difference_as_percent_of_the_mean_size": 16.9, "mean_absolute_difference_in_changes_between_members_as_percent_of_their_mean_size": 0.0}, "r²SCAN+rVV10 against RPA+rSE": {"on_each_member's_sign": {"agree": 2, "disagree": 0}, "on_each_pair's_order": {"agree": 1, "disagree": 0}, "mean_difference": -0.03, "mean_absolute_difference_as_percent_of_the_mean_size": 2.3, "mean_absolute_difference_in_changes_between_members_as_percent_of_their_mean_size": 6.9}, "rev-vdW-DF2 against RPA+rSE": {"on_each_member's_sign": {"agree": 2, "disagree": 0}, "on_each_pair's_order": {"agree": 1, "disagree": 0}, "mean_difference": 0.235, "mean_absolute_difference_as_percent_of_the_mean_size": 18.0, "mean_absolute_difference_in_changes_between_members_as_percent_of_their_mean_size": 10.3}, "RPBE-D3 against RPA+rSE": {"on_each_member's_sign": {"agree": 2, "disagree": 0}, "on_each_pair's_order": {"agree": 1, "disagree": 0}, "mean_difference": 0.405, "mean_absolute_difference_as_percent_of_the_mean_size": 31.0, "mean_absolute_difference_in_changes_between_members_as_percent_of_their_mean_size": 37.9}, "HSE06-D3 against RPA+rSE": {"on_each_member's_sign": {"agree": 2, "disagree": 0}, "on_each_pair's_order": {"agree": 1, "disagree": 0}, "mean_difference": -0.225, "mean_absolute_difference_as_percent_of_the_mean_size": 17.2, "mean_absolute_difference_in_changes_between_members_as_percent_of_their_mean_size": 21.8}, "ωB97M-V against RPA+rSE": {"on_each_member's_sign": {"agree": 2, "disagree": 0}, "on_each_pair's_order": {"agree": 1, "disagree": 0}, "mean_difference": -0.115, "mean_absolute_difference_as_percent_of_the_mean_size": 8.8, "mean_absolute_difference_in_changes_between_members_as_percent_of_their_mean_size": 14.9}}}]}